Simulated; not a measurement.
{"property": "nucleation of a metal on a surface: a small cluster, flat against heaped", "metal": "Zn", "atoms": 6, "substrate": "bare monoclinic HfO₂(-111)", "series": ["Zn clusters on bare monoclinic HfO₂(-111), by the number of atoms", "Clusters of 6 atoms on bare monoclinic HfO₂(-111), by the metal", "Clusters of 6 Zn atoms, by the substrate"], "slab": "The slab was cut from the bulk crystal, with 3 trilayers, of which the lowest is held. Its back is bare and relaxed. Its cell has 108 atoms.", "method": "Plane-wave PAW DFT, with a dipole correction, a 2×2 k-mesh and 0.03 eV of Gaussian smearing, from which the energies are extrapolated to none. r²SCAN+rVV10 (cutoff 570 eV) chose the structures. PBEsol (510 eV) and rev-vdW-DF2 (510 eV) relaxed those again wherever they give a value, with no wider search. All are on r²SCAN+rVV10's lattice. HSE06+D3(BJ) (510 eV) gives single points on r²SCAN+rVV10's structures. In the DFT code each final energy had a search for lower electronic states with collinear spins, which doesn't try every magnetic order. There is no spin–orbit, zero-point or thermal term, and no vibrations were calculated. The free atom is in each method's lowest state, which needn't be the real atom's.", "search": "The learned potentials PET-MAD-S v1.6.0 and PET-OMat-S v1.0.0 (with D3) and a third one relaxed 510 random, grown and altered starts, and any that split or came within 4.3 Å of its periodic image was dropped. r²SCAN+rVV10 at 450 eV on a 1×1 k-mesh shifted off Γ began to relax 23 of their low structures, and went on with 8, of which 4 had the full settings. A potential also chose some of the relaxations' steps, but every structure here ends on DFT's own forces (at most 0.06 eV/Å, or 0.08 in the other relaxed methods).", "definitions": "A cluster is heaped if an atom sits on top of others, or stands over 1.2 Å above one and clearly further from the slab, so an upright one counts. Any other is called flat, and can be tilted, puckered or even three-dimensional. Either may be a saddle. One under which a bond of the slab has parted counts apart, as reacted. Reactions, alloying and defects weren't searched for. But for their difference, the energies are of the lower of flat and heaped, and a positive binding is a gain.", "known_errors": "This method missed our own marks against measurements. In r²SCAN+rVV10, dimers' binding on metals had a median error of 47% (0.09 eV; always guessing the measured median gives 34%), too strong in 6 of 14, with the right sign in 10 of 11 changes over 0.1 eV. Lone atoms' binding, nearly all on metals, had a median error of 26% (0.53 eV; always guessing the measured median gives 15%), too strong in 21 of 26, with the right sign in 48 of 62 changes over 0.1 eV. Whether the flat cluster of six is the lower gave the observed wetting in 50 of 59 pairs, and wrongly said 'wets' in 9 and 'does not wet' in 0, while guessing that metals alone are wetted gets 50. No nitride, silica or passivated face was among these. A search of twice the effort from another seed, on 25 random pairs of this sort, ended over 0.1 eV lower for 8 of 129 structures and as much higher for 1 (by at most 1.2 eV, or 11% of that one's binding against free atoms). It found 6 forms that the first hadn't, and missed 3. With a denser mesh (and a metal one layer thicker) or a wider sheet, the binding per atom of 12 clusters of four against free atoms moved by at most 0.09 eV (2%). Heaped less flat moved by at most 0.11 eV (10% of its mean size), but for one case whose new search missed the lowest heap, by 2.0 eV.", "energies_eV": {"heaped less flat, for the whole cluster (positive if flat is lower)": {"r²SCAN+rVV10": 0.11, "PBEsol": -0.08, "rev-vdW-DF2": -0.07, "HSE06+D3(BJ)": 0.04}, "binding per atom, against lone adatoms": {"r²SCAN+rVV10": 0.34, "PBEsol": 0.38, "rev-vdW-DF2": 0.19, "HSE06+D3(BJ)": 0.29}, "binding of the last atom, against a lone adatom": {"r²SCAN+rVV10": 0.6, "PBEsol": 0.6, "rev-vdW-DF2": 0.26}, "energy per atom over the bulk metal": {"r²SCAN+rVV10": 0.81, "PBEsol": 0.83, "rev-vdW-DF2": 0.65}, "binding per atom, against free atoms": {"r²SCAN+rVV10": 0.88, "PBEsol": 0.75, "rev-vdW-DF2": 0.45, "HSE06+D3(BJ)": 0.74}, "binding against two clusters, of 4 and 2 atoms": {"r²SCAN+rVV10": 0.93, "PBEsol": 0.9, "rev-vdW-DF2": 0.57, "HSE06+D3(BJ)": 0.84}, "binding against two clusters, of 3 and 3 atoms": {"r²SCAN+rVV10": 0.59, "PBEsol": 0.69, "rev-vdW-DF2": 0.52}}, "agreement_on_the_sign": {"heaped less flat, for the whole cluster (positive if flat is lower)": "the methods disagree", "binding per atom, against lone adatoms": "all 4 methods agree"}, "structures_in_r²SCAN+rVV10": {"surface_cell_ang": [[11.87, 0.0], [-4.94, 11.03]], "flat": {"shape": "planar", "raised_atoms": 0, "distances_between_neighbours_ang": [2.42, 2.42, 2.43, 2.45, 2.46, 2.52, 2.53, 3.17], "each_atom's_nearest_in_the_slab_ang": ["O 2.92, Hf 3.00, O 3.03, Hf 3.25", "O 2.00", "O 3.04, Hf 3.18, O 3.31", "O 2.94, Hf 3.00, O 3.20, Hf 3.36", "O 1.97", "O 1.97"], "heights_over_the_clean_slab's_highest_atom_but_H_ang": [1.4, 1.44, 1.85, 1.4, 1.5, 1.52], "largest_move_of_a_slab_atom_but_H_ang": 0.37, "bader_charge_e": 0.43, "atoms'_Hirshfeld_moments_muB": [0.0, 0.0, 0.0, 0.0, 0.0, 0.0], "moment_of_the_cell_muB": 0.0, "highest_filled_and_lowest_empty_level_on_the_mesh_from_the_vacuum_eV": [-4.22, -3.41], "binding_within_the_cluster_lifted_off_and_frozen_eV": 1.48, "binding_of_that_frozen_cluster_to_the_slab_eV": 3.79, "distance_to_its_periodic_image_ang": 7.0, "atoms_from_its_middle_ang": ["Zn 0.63 1.23 -0.12", "Zn 2.72 -0.20 -0.07", "Zn 1.04 -1.88 0.33", "Zn -1.70 0.27 -0.11", "Zn -1.35 2.69 -0.02", "Zn -1.35 -2.13 0.00"], "nearest_slab_atoms_ang": ["O -1.57 4.01 -1.47", "O -2.17 -3.15 -1.47", "O 4.03 0.40 -1.47", "O 1.53 -0.59 -2.37", "Hf 2.50 1.42 -2.46", "O 1.40 3.30 -2.03", "O -2.51 -0.72 -2.76", "Hf -0.52 -0.10 -2.84", "O -1.74 1.69 -2.99", "Hf 1.94 -2.61 -2.63", "Hf -0.44 3.29 -3.05", "O 0.72 -4.21 -1.99", "Hf -3.68 1.07 -2.70"]}, "heaped": {"shape": "three-dimensional", "raised_atoms": 2, "distances_between_neighbours_ang": [2.44, 2.48, 2.49, 2.54, 2.55, 2.57, 2.59, 2.6, 2.79, 2.92], "each_atom's_nearest_in_the_slab_ang": ["O 1.95", "O 3.16, O 3.35, Hf 3.50", "O 1.94", "O 2.36", "O 4.42", "O 3.25"], "heights_over_the_clean_slab's_highest_atom_but_H_ang": [1.51, 1.88, 0.97, 1.21, 3.8, 2.29], "largest_move_of_a_slab_atom_but_H_ang": 0.46, "bader_charge_e": 0.31, "atoms'_Hirshfeld_moments_muB": [0.0, 0.0, 0.0, 0.0, 0.0, 0.0], "moment_of_the_cell_muB": 0.0, "highest_filled_and_lowest_empty_level_on_the_mesh_from_the_vacuum_eV": [-4.58, -3.38], "binding_within_the_cluster_lifted_off_and_frozen_eV": 2.02, "binding_of_that_frozen_cluster_to_the_slab_eV": 3.14, "distance_to_its_periodic_image_ang": 7.5, "atoms_from_its_middle_ang": ["Zn 1.42 1.08 -0.43", "Zn 1.76 -1.47 -0.07", "Zn -2.73 -0.31 -0.97", "Zn -1.08 1.62 -0.73", "Zn 1.20 -0.01 1.85", "Zn -0.58 -0.90 0.35"], "nearest_slab_atoms_ang": ["O -3.98 -1.47 -1.88", "O 2.21 2.10 -1.90", "O -0.32 1.04 -2.89", "O -4.35 0.98 -2.96", "Hf -2.38 1.55 -3.32", "O -2.03 -0.50 -3.87", "Hf 0.61 3.06 -2.83", "O -1.16 -2.53 -2.40", "O 1.31 -2.72 -2.93", "O 2.10 -0.37 -3.21", "Hf -2.95 -2.43 -3.46"]}}, "states_in_HSE06+D3(BJ)": {"flat": {"moment_of_the_cell_muB": 0.0, "highest_filled_and_lowest_empty_level_on_the_mesh_from_the_vacuum_eV": [-4.19, -3.1]}, "heaped": {"moment_of_the_cell_muB": 0.0, "highest_filled_and_lowest_empty_level_on_the_mesh_from_the_vacuum_eV": [-4.54, -3.05]}, "clean slab": {"band_edges_from_the_vacuum_on_a_2x2_mesh_through_Gamma_eV": [-7.52, -1.91]}, "D3's_part_of_heaped_less_flat_which_can_jump_with_coordination_eV": 0.22}, "lone_adatom": {"binding_against_the_free_atom_eV": {"r²SCAN+rVV10": 0.54, "PBEsol": 0.37, "rev-vdW-DF2": 0.26, "HSE06+D3(BJ)": 0.45}, "in_r²SCAN+rVV10": {"each_atom's_nearest_in_the_slab_ang": ["O 2.11"], "heights_over_the_clean_slab's_highest_atom_but_H_ang": [1.07], "largest_move_of_a_slab_atom_but_H_ang": 0.25, "bader_charge_e": 0.1, "atoms'_Hirshfeld_moments_muB": [0.0], "moment_of_the_cell_muB": 0.0, "highest_filled_and_lowest_empty_level_on_the_mesh_from_the_vacuum_eV": [-5.26, -2.43]}}, "free_atom's_unpaired_electrons": {"r²SCAN+rVV10": 0.0, "PBEsol": 0.0, "rev-vdW-DF2": 0.0, "HSE06+D3(BJ)": 0.0}, "bulk_metal_cohesive_energy_eV": {"r²SCAN+rVV10": 1.69, "PBEsol": 1.58, "rev-vdW-DF2": 1.1}, "clean_slab_in_r²SCAN+rVV10": {"band_edges_from_the_vacuum_on_a_2x2_mesh_through_Gamma_eV": [-6.84, -2.35]}, "other_runs": "Those of the lone adatom, the clean slab and the other references are in this pair's record of two atoms, and each smaller cluster's in its own.", "run_times": ["relaxations with a learned potential, and not DFT, 5 runs (114 atoms): 2 to 27 s each on one shared H100.", "search for a cluster's structures on the learned potential PET-MAD-S v1.6.0 (114 atoms): 1,211 s on 8 vCPUs (AMD EPYC).", "search for a cluster's structures on the learned potential PET-OMat-S v1.0.0 (114 atoms): 718 s on 8 vCPUs (AMD EPYC).", "r²SCAN+rVV10 points of a first look at a cluster, in the DFT code, 10 runs (114 atoms): 142 to 624 s each on 8 vCPUs (AMD EPYC, AMD EPYC 9755, Intel Xeon).", "r²SCAN+rVV10 points of a first look at a cluster (first steps chosen on PET-MAD-S v1.6.0, corrected to them), in the DFT code, 7 runs (114 atoms): 299 to 1,583 s each on 8 vCPUs (AMD EPYC 9755, Intel Xeon).", "r²SCAN+rVV10 points of a first look at a cluster (first steps chosen on PET-OMat-S v1.0.0, corrected to them), in the DFT code, 6 runs (114 atoms): 343 to 1,066 s each on 8 vCPUs (AMD EPYC, AMD EPYC 9755, Intel Xeon).", "r²SCAN+rVV10 points that relax a cluster, in the DFT code, 7 runs (114 atoms): 116 to 635 s each on 8 vCPUs (AMD EPYC, AMD EPYC 9755, Intel Xeon).", "r²SCAN+rVV10 points that relax a cluster (first steps chosen on PET-MAD-S v1.6.0, corrected to them), in the DFT code (114 atoms): 387 s on 8 vCPUs (AMD EPYC 9755).", "r²SCAN+rVV10 points that relax a cluster, with the search for lower states, in the DFT code, 4 runs (114 atoms): 923 to 1,387 s each on 16 vCPUs (AMD EPYC, Intel Xeon 6975P-C).", "PBEsol points that relax a cluster, with the search for lower states, in the DFT code, 2 runs (114 atoms): 495 to 530 s each on 16 vCPUs (Intel Xeon, Intel Xeon 6975P-C).", "rev-vdW-DF2 points that relax a cluster, with the search for lower states, in the DFT code, 2 runs (114 atoms): 378 to 527 s each on 16 vCPUs (AMD EPYC, Intel Xeon).", "HSE06+D3(BJ) single point of a cluster on its slab, with the search for lower states, in the DFT code, 2 runs (114 atoms): 101 to 115 s each on one H100.", "r²SCAN+rVV10 single points of a cluster lifted off its slab, with the search for lower states, in the DFT code, 2 runs (6 atoms): 77 to 163 s each on 8 vCPUs (AMD EPYC 9755)."]}